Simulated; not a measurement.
{"series": "Adsorption of single atoms on fluorinated wurtzite ZnO(0001), with 5.6 bridging F per nm²", "what_changes": "the element", "about": "These values are gathered from the members' own records, and the series may have further members that aren't given here. A pair of members is compared in the methods that have both. The methods disagree on it if two put it in opposite orders, each by more than any stated margin, and it's otherwise too close to tell if one is within that margin. Signs are counted likewise. A percentage is null where the mean size is within the margin. Agreement between methods doesn't show that they're right.", "quantities": [{"quantity": "adsorption energy, in eV", "methods_and_checks": ["Plane-wave PAW DFT, with one adsorbate in a periodic slab's cell. A learned potential proposed the poses, r²SCAN+rVV10 relaxed the best, and the other functionals took its lowest structure, which they relaxed again on metals and left as it was elsewhere, so another form may be lower in them. Each value is for the lowest structure found in which the adsorbate stays whole, counted from the clean slab and the free adsorbate, and is negative for binding. A member that reacted in every start, or in effect in its lowest structure, is missing. Reactions weren't searched for and no barrier was calculated, so a member with no remark on a lower product may be only metastable too. Members can also differ in their cell, as each one's coverage shows, and unlike surfaces in their slab's thickness and in how fully they're ended."], "members": [{"member": "H", "note": "0.9 per nm²; H bonded to the surface's F at 1.14 Å, with 4 Zn–F bonds of the slab opened; on a denser k-mesh than usual; this state may have a partly filled band, so its energy may depend more than usual on the coverage; its class is unchecked against measurements; its own record has a doubt", "r²SCAN+rVV10": -2.14, "rev-vdW-DF2": -2.48, "RPBE-D3": -2.3}, {"member": "N", "note": "0.9 per nm²; N bonded to the surface's Zn at 1.92 Å, with 2 Zn–O bonds of the slab opened, reaching below the outermost atoms; its class is unchecked against measurements", "r²SCAN+rVV10": -1.79, "rev-vdW-DF2": -2.0, "RPBE-D3": -1.7, "HSE06-D3": -1.77, "ωB97M-V": -1.57}, {"member": "O", "note": "0.9 per nm²; O bonded to the surface's Zn at 1.92 Å, with 2 Zn–O bonds of the slab opened, reaching below the outermost atoms; its class is unchecked against measurements", "r²SCAN+rVV10": -2.09, "rev-vdW-DF2": -2.27, "RPBE-D3": -1.79, "HSE06-D3": -1.86, "ωB97M-V": -1.92}, {"member": "F", "note": "0.9 per nm²; F bonded to the surface's Zn at 2.10 Å; on a denser k-mesh than usual; this state may have a partly filled band, so its energy may depend more than usual on the coverage; its class is unchecked against measurements; its own record has a doubt", "r²SCAN+rVV10": -2.77, "rev-vdW-DF2": -2.98, "RPBE-D3": -2.68}, {"member": "Cl", "note": "0.9 per nm²; Cl bonded to the surface's Zn at 2.38 Å, with 2 Zn–F bonds of the slab opened; on a denser k-mesh than usual; this state may have a partly filled band, so its energy may depend more than usual on the coverage; its class is unchecked against measurements; its own record has a doubt", "r²SCAN+rVV10": -1.97, "rev-vdW-DF2": -1.94, "RPBE-D3": -1.79}], "agreement": {"margin": 0.05, "all methods": {"on_each_member's_sign": {"agree": 5, "disagree": 0}, "on_each_pair's_order": {"agree": 7, "disagree": 1, "too_close_to_tell": 2}}, "rev-vdW-DF2 against r²SCAN+rVV10": {"on_each_member's_sign": {"agree": 5, "disagree": 0}, "on_each_pair's_order": {"agree": 8, "disagree": 1, "too_close_to_tell": 1}, "mean_difference": -0.182, "mean_absolute_difference_as_percent_of_the_mean_size": 9.0, "mean_absolute_difference_in_changes_between_members_as_percent_of_their_mean_size": 36.2}, "RPBE-D3 against r²SCAN+rVV10": {"on_each_member's_sign": {"agree": 5, "disagree": 0}, "on_each_pair's_order": {"agree": 8, "disagree": 0, "too_close_to_tell": 2}, "mean_difference": 0.1, "mean_absolute_difference_as_percent_of_the_mean_size": 7.6, "mean_absolute_difference_in_changes_between_members_as_percent_of_their_mean_size": 47.4}, "HSE06-D3 against r²SCAN+rVV10": {"on_each_member's_sign": {"agree": 2, "disagree": 0}, "on_each_pair's_order": {"agree": 1, "disagree": 0}, "mean_difference": 0.125, "mean_absolute_difference_as_percent_of_the_mean_size": 6.4, "mean_absolute_difference_in_changes_between_members_as_percent_of_their_mean_size": 70.0}, "ωB97M-V against r²SCAN+rVV10": {"on_each_member's_sign": {"agree": 2, "disagree": 0}, "on_each_pair's_order": {"agree": 1, "disagree": 0}, "mean_difference": 0.195, "mean_absolute_difference_as_percent_of_the_mean_size": 10.1, "mean_absolute_difference_in_changes_between_members_as_percent_of_their_mean_size": 16.7}}}]}